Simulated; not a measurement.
{"material": "Cmcm CaPtO₃(010) on P4₂/mnm MgF₂(100)", "family": "junctions of semiconductors and insulators", "design": {"substrate": "MgF2", "film": "CaPtO3", "fit": 1}, "method": "One abrupt interface between two stoichiometric slabs in vacuum, at 0 K, with the film strained to the substrate. Indices are on the axes of each space group's standard setting. Each crystal was relaxed beforehand in r²SCAN+rVV10 in VASP. The learned potential PET-MAD ranked its faces and endings, and with D3 chose the arrangement, and but for magnetic metals and some other magnets set the film's thinning and inner displacements and each slab's far face, which DFT holds as they are. r²SCAN+rVV10 in our DFT code (PAW, 480 eV, dipole correction) relaxed up to 6 Å on each side of the interface, and the same atoms of each slab alone, for up to three pairs of endings. The values are those of the pair with the highest work of separation less the cost of its two cuts, which is the potential's less what the bare slabs gain in DFT. Band edges are those of the unstrained bulk crystals in HSE06, plus any spin–orbit shift from r²SCAN in VASP, lined up by the atoms' potentials in each slab's middle, and followed to the interface along any field there.", "check_against_measurements": {"summary": "The valence offsets were compared with published measurements on 103 pairs, whatever face was measured, and the conduction offsets on 40, many of them derived from measured gaps. They were 0.91 and 0.93 eV off (root mean square). Half of the valence offsets were within 0.38 eV, but 19 missed by over 1 eV, and the worst by 3.9 eV. Sorted afterwards, those with a face that is said to be made neutral by a partly filled plane, or with a warning of a field, did no better than predicting no change, and those with a gap of over 6 eV were about 1.2 eV off. The work and the dipole are unchecked. About a fifth of the library was added after this comparison: most of its magnets, ordered alloys and semimetals, every crystal of over 24 atoms, and those with Pr, Nd or a noble gas.", "properties": {"valence offset": {"bar": "missed, with a mean error in a change of 0.92 eV, against a bar of 0.35 and 1.76 for predicting no change", "least_change_taken_as_resolved": "0.95 eV"}, "conduction offset": {"bar": "missed, with a mean error in a change of 0.70 eV, against a bar of 0.35 and 1.42 for predicting no change", "least_change_taken_as_resolved": "0.95 eV"}}}, "known_limit": "Our DFT code often warns that a k-mesh, which is shifted off Γ, lacks the crystal's symmetry. For 107 bulk crystals with that warning, the HSE06 gaps were within 0.1 eV of VASP's. Its effect on the slabs is untested.", "warnings": ["Nothing tests how far the two crystals would react in time, or whether this interface could be grown. Other faces, endings or oxygen contents can give very different values."], "caution": "Some of these results are doubtful; see the notes after them.", "substrate": {"formula": "MgF2", "space_group": "P4_2/mnm", "lattice_lengths_A": [4.586, 4.586, 3.027], "face": "(100)", "cells_in_the_ending": 1, "outer_planes_before_relaxing": "F, Mg at 0.9 Å, F at 1.8 Å, F at 2.3 Å", "on_the_relaxed_bare_face": "each element's outermost atom lies at a depth of 0.0 Å for F and 1.0 Å for Mg", "hse06_gap_eV": 9.63, "r2scan_rvv10_gap_without_spin_orbit_coupling_eV": 8.14, "spin_orbit_coupling_included": false, "bare_ionisation_energy_eV": 11.62, "bare_electron_affinity_eV": 1.99}, "film": {"formula": "CaPtO3", "space_group": "Cmcm", "lattice_lengths_A": [3.142, 9.849, 7.357], "face": "(010)", "cells_in_the_ending": 1, "outer_planes_before_relaxing": "Ca, O₂ at 1.2 Å, O at 1.7 Å, Pt₂ at 2.5 Å (the cut goes through a plane of Ca₂, and leaves it partly filled, with Ca)", "on_the_relaxed_bare_face": "each element's outermost atom lies at a depth of 0.0 Å for Ca, 0.7 Å for O and 2.0 Å for Pt", "note": "The lattice lengths are the unstrained crystal's, and the bare levels the strained film's.", "hse06_gap_eV": 3.11, "r2scan_rvv10_gap_without_spin_orbit_coupling_eV": 1.64, "spin_orbit_coupling_included": true, "bare_ionisation_energy_eV": 3.16, "bare_electron_affinity_eV": 0.05}, "fit": "3 cells of CaPtO₃(010) on 5 of MgF₂(100), with [100] along [001], in 69.4 Å² and 270 atoms; the film is strained by +3.9% and −3.7% in the plane and −0.2% along its normal", "values": {"valence_offset_eV": 5.7, "conduction_offset_eV": -0.83, "work_of_separation_J_per_m2": 1.28, "shortest_distance_across_A": 1.95, "interface_dipole_eV": -2.76, "alignment": "straddling (type I), with the lower conduction edge in CaPtO₃ and the higher valence edge in CaPtO₃"}, "standard_errors": {"work_of_separation_J_per_m2": 0.39, "valence_offset_eV": 0.77, "conduction_offset_eV": 0.77, "interface_dipole_eV": 1.27, "shortest_distance_across_A": 0.18}, "definitions": {"valence_offset_eV": "The film's valence edge less the substrate's.", "conduction_offset_eV": "The film's conduction edge less the substrate's.", "work_of_separation_J_per_m2": "The energy to part the interface into two relaxed slabs, with the film still strained.", "shortest_distance_across_A": "The shortest distance between an atom of the substrate and one of the film.", "interface_dipole_eV": "How far joining raises the film's levels against the substrate's, from where a common vacuum level puts them.", "standard_errors": "Rough allowances for tied endings, a field in a slab, charge in r²SCAN's bands or a semimetal's gap on the k-mesh. They aren't statistical, and leave out the method's own error."}, "search": ["the learned potential PET-MAD, with D3's dispersion, relaxed 32 placings of 3 pairs of endings, and has a work of separation of 0.89 J/m² for this one", "MgF₂ ends, before relaxing and in one cell of its face, in F, Mg at 0.9 Å, F at 1.8 Å, F at 2.3 Å", "CaPtO₃ ends, before relaxing and in one cell of its face, in Ca, O₂ at 1.2 Å, O at 1.7 Å, Pt₂ at 2.5 Å (the cut goes through a plane of Ca₂, and leaves it partly filled, with Ca)"], "other_endings": ["in the same DFT with CaPtO₃ ending in O, Pt at 1.3 Å, O at 2.1 Å, O at 2.5 Å (the cut goes through a plane of O₂, and leaves it partly filled, with O), which ranks 0.13 J/m² behind: valence offset +2.38 eV, conduction offset −4.14 eV, dipole −0.21 eV and work of separation 1.13 J/m², with a bare ionisation energy of 9.03 eV for CaPtO₃ and O–Mg nearest across (its joined cell's furthest atom, of F, moved 1.85 Å; less sure, for next to no gap in the joined cell, states deep in a bare slab's gap and a rearranged joined cell)", "in the same DFT with CaPtO₃ ending in Ca, O₂ at 1.2 Å, O at 1.6 Å, Pt₂ at 2.5 Å (the cut goes through a plane of Ca₂, and leaves it partly filled, with Ca), which ranks 0.67 J/m² behind: valence offset +7.23 eV, conduction offset +0.71 eV, dipole −0.22 eV and work of separation 0.51 J/m², with a bare ionisation energy of 4.16 eV for CaPtO₃ and Ca–F nearest across (its joined cell's furthest atom, of F, moved 1.19 Å; less sure, for a field in a slab and states deep in a bare slab's gap)", "another pair of endings ties with the first, in this ranking or in the potential's alone, so its values could have come first"], "bonding": "shortest distance across 1.95 Å (O–Mg, the film's atom first); contacts within 1.17 times their covalent radii and 0.7 Å of both atoms' shortest: O–Mg 7.2 per nm² at 1.95–2.07 Å, Ca–F 14.4 per nm² at 2.27–2.53 Å", "structure": {"cell_A": [[3.027, 0.0, 0.0], [0.0, 22.932, 0.0], [0.0, 0.0, 57.6]], "symbols": "F Mg F F Mg F F Mg F F Mg F F Mg F F Mg F F Mg F F Mg F F Mg F F Mg F F Mg F F Mg F F Mg F F Mg F F Mg F F Mg F F Mg F F Mg F F Mg F F Mg F F Mg F F Mg F F Mg F F Mg F F Mg F F Mg F F Mg F F Mg F F Mg F F Mg F F Mg F F Mg F F Mg F F Mg F F Mg F F Mg F F Mg F F Mg F F Mg F F Mg F Ca O O O Pt Pt O O O Ca Ca O O O Pt Pt O O O Ca Ca O O O Pt Pt O O O Ca Ca O O O Pt Pt O O O Ca Ca O O O Pt Pt O O O Ca Ca O O O Pt Pt O O O Ca Ca O O O Pt Pt O O O Ca Ca O O O Pt Pt O O O Ca Ca O O O Pt Pt O O O Ca Ca O O O Pt Pt O O O Ca Ca O O O Pt Pt O O O Ca Ca O O O Pt Pt O O O Ca Ca O O O Pt Pt O O O Ca Ca O O O Pt Pt O O O Ca Ca O O O Pt Pt O O O Ca", "substrate_atoms": 120, "positions_from_the_learned_potential_A": [[3.03, 1.64, 6.88], [1.51, 2.24, 7.86], [3.03, 3.31, 8.71], [1.51, 0.95, 9.32], [3.03, 0.0, 10.2], [1.51, 3.66, 11.08], [0.0, 1.37, 11.61], [1.51, 2.29, 12.51], [0.0, 3.2, 13.41], [1.51, 0.9, 13.89], [0.0, 0.0, 14.8], [1.51, 3.68, 15.7], [0.0, 1.39, 16.19], [1.51, 2.29, 17.09], [0.0, 3.2, 18.0], [1.51, 0.9, 18.48], [0.0, 0.0, 19.39], [1.51, 3.68, 20.39], [0.0, 1.32, 20.91], [1.51, 2.21, 21.78], [3.03, 3.18, 22.7], [1.51, 0.92, 23.39], [3.02, 22.62, 24.1], [1.51, 3.86, 25.08], [3.03, 6.22, 6.88], [1.51, 6.82, 7.86], [3.03, 7.89, 8.71], [1.51, 5.54, 9.32], [3.03, 4.59, 10.2], [1.51, 8.25, 11.08], [0.0, 5.96, 11.61], [1.51, 6.88, 12.51], [0.0, 7.78, 13.41], [1.51, 5.49, 13.89], [0.0, 4.59, 14.8], [1.51, 8.27, 15.7], [0.0, 5.97, 16.19], [1.51, 6.88, 17.09], [0.0, 7.78, 18.0], [1.51, 5.49, 18.48], [0.0, 4.59, 19.39], [1.51, 8.3, 20.39], [0.0, 5.97, 20.88], [1.51, 6.9, 21.72], [0.0, 7.73, 22.8], [1.51, 5.59, 23.26], [3.03, 4.59, 23.99], [1.51, 9.54, 25.13], [3.03, 10.81, 6.88], [1.51, 11.41, 7.86], [3.03, 12.48, 8.71], [1.51, 10.13, 9.32], [3.03, 9.18, 10.2], [1.51, 12.83, 11.08], [0.0, 10.55, 11.61], [1.51, 11.47, 12.51], [0.0, 12.37, 13.41], [1.51, 10.08, 13.89], [0.0, 9.17, 14.8], [1.51, 12.85, 15.7], [0.0, 10.56, 16.19], [1.51, 11.47, 17.09], [0.0, 12.37, 18.0], [1.51, 10.08, 18.48], [0.0, 9.17, 19.39], [1.51, 12.92, 20.33], [3.03, 10.63, 20.7], [1.51, 11.5, 21.59], [3.03, 12.3, 22.65], [1.51, 9.97, 22.78], [0.0, 9.35, 23.86], [1.51, 12.5, 24.99], [3.03, 15.4, 6.88], [1.51, 16.0, 7.86], [3.03, 17.07, 8.71], [1.51, 14.71, 9.32], [3.03, 13.76, 10.2], [1.51, 17.42, 11.08], [0.0, 15.13, 11.61], [1.51, 16.05, 12.51], [0.0, 16.96, 13.41], [1.51, 14.66, 13.89], [0.0, 13.76, 14.8], [1.51, 17.44, 15.7], [0.0, 15.15, 16.19], [1.51, 16.05, 17.09], [0.0, 16.96, 18.0], [1.51, 14.66, 18.48], [0.0, 13.76, 19.39], [1.51, 17.41, 20.42], [0.0, 15.06, 20.95], [1.51, 15.96, 21.8], [3.03, 16.87, 22.78], [1.51, 14.61, 23.48], [3.02, 13.5, 24.24], [1.51, 18.17, 25.07], [3.03, 19.98, 6.88], [1.51, 20.58, 7.86], [3.03, 21.65, 8.71], [1.51, 19.3, 9.32], [3.03, 18.35, 10.2], [1.51, 22.0, 11.08], [0.0, 19.72, 11.61], [1.51, 20.64, 12.51], [0.0, 21.54, 13.41], [1.51, 19.25, 13.89], [0.0, 18.35, 14.8], [1.51, 22.03, 15.7], [0.0, 19.73, 16.19], [1.51, 20.64, 17.09], [0.0, 21.54, 18.0], [1.51, 19.25, 18.48], [0.0, 18.35, 19.39], [1.51, 22.06, 20.27], [0.0, 19.74, 20.74], [1.51, 20.69, 21.55], [3.03, 21.55, 22.48], [1.52, 19.3, 22.91], [0.0, 18.49, 23.78], [1.51, 21.73, 24.8], [3.01, 14.56, 50.72], [3.03, 9.07, 50.0], [3.02, 12.41, 50.0], [1.5, 14.56, 49.27], [1.51, 12.59, 48.67], [1.51, 16.53, 48.67], [1.51, 10.74, 47.94], [3.03, 16.2, 47.34], [3.03, 12.93, 47.34], [1.51, 14.56, 46.25], [0.0, 10.74, 46.19], [1.51, 9.16, 45.07], [1.51, 12.32, 45.07], [3.03, 14.56, 44.5], [3.02, 12.65, 43.76], [3.03, 16.47, 43.75], [3.03, 10.74, 43.01], [1.51, 16.14, 42.44], [1.51, 12.98, 42.44], [3.03, 14.56, 41.32], [1.51, 10.74, 41.28], [3.03, 9.16, 40.15], [3.02, 12.32, 40.15], [1.51, 14.56, 39.59], [1.51, 12.65, 38.84], [1.51, 16.47, 38.84], [1.51, 10.74, 38.09], [3.03, 16.14, 37.53], [3.02, 12.98, 37.53], [1.51, 14.56, 36.4], [3.03, 10.74, 36.37], [1.51, 9.16, 35.24], [1.51, 12.32, 35.24], [3.03, 14.56, 34.68], [3.02, 12.65, 33.93], [3.03, 16.47, 33.92], [3.03, 10.74, 33.18], [1.51, 16.14, 32.61], [1.51, 12.98, 32.61], [0.0, 14.54, 31.49], [1.51, 10.74, 31.42], [0.0, 9.14, 30.33], [0.0, 12.34, 30.32], [1.51, 14.53, 29.75], [1.51, 12.69, 28.99], [1.52, 16.38, 29.05], [1.51, 10.75, 28.34], [0.0, 16.17, 27.72], [0.0, 12.91, 27.68], [3.02, 10.79, 26.83], [3.01, 6.92, 50.72], [3.03, 1.43, 50.0], [3.02, 4.76, 50.0], [1.5, 6.92, 49.27], [1.51, 4.95, 48.67], [1.51, 8.89, 48.67], [1.51, 3.1, 47.94], [3.03, 8.56, 47.34], [3.03, 5.28, 47.34], [1.51, 6.92, 46.25], [0.0, 3.1, 46.19], [1.51, 1.52, 45.07], [1.51, 4.68, 45.07], [3.03, 6.92, 44.5], [3.02, 5.01, 43.76], [3.03, 8.83, 43.75], [3.03, 3.1, 43.01], [1.51, 8.5, 42.44], [1.51, 5.34, 42.44], [3.03, 6.92, 41.32], [1.51, 3.1, 41.28], [3.03, 1.52, 40.15], [3.02, 4.68, 40.15], [1.51, 6.92, 39.59], [1.51, 5.01, 38.84], [1.51, 8.83, 38.84], [1.51, 3.1, 38.09], [3.03, 8.5, 37.53], [3.02, 5.34, 37.53], [1.51, 6.92, 36.4], [3.03, 3.1, 36.37], [1.51, 1.52, 35.24], [1.51, 4.68, 35.24], [3.03, 6.92, 34.68], [3.02, 5.01, 33.93], [3.03, 8.83, 33.92], [3.03, 3.1, 33.18], [1.51, 8.5, 32.61], [1.51, 5.34, 32.61], [0.0, 6.94, 31.47], [1.51, 3.11, 31.42], [0.0, 1.47, 30.33], [0.0, 4.76, 30.34], [1.51, 6.95, 29.73], [1.51, 5.09, 29.01], [1.51, 8.81, 28.99], [1.51, 3.11, 28.44], [0.0, 8.61, 27.68], [0.0, 5.29, 27.68], [3.02, 3.12, 26.96], [3.01, 22.21, 50.72], [3.03, 16.72, 50.0], [3.02, 20.05, 50.0], [1.5, 22.21, 49.27], [1.51, 20.24, 48.67], [1.51, 1.24, 48.67], [1.51, 18.38, 47.94], [3.03, 0.91, 47.34], [3.03, 20.57, 47.34], [1.51, 22.21, 46.25], [0.0, 18.38, 46.19], [1.51, 16.8, 45.07], [1.51, 19.97, 45.07], [3.03, 22.21, 44.5], [3.02, 20.3, 43.76], [3.03, 1.19, 43.75], [3.03, 18.39, 43.01], [1.51, 0.86, 42.44], [1.51, 20.63, 42.44], [3.03, 22.21, 41.32], [1.51, 18.39, 41.28], [3.03, 16.8, 40.15], [3.02, 19.97, 40.15], [1.51, 22.21, 39.59], [1.51, 20.3, 38.84], [1.51, 1.19, 38.84], [1.51, 18.39, 38.09], [3.03, 0.86, 37.53], [3.02, 20.63, 37.53], [1.51, 22.21, 36.4], [3.03, 18.39, 36.37], [1.51, 16.8, 35.24], [1.51, 19.97, 35.24], [3.03, 22.21, 34.68], [3.02, 20.3, 33.93], [3.03, 1.19, 33.92], [3.03, 18.39, 33.18], [1.51, 0.86, 32.61], [1.51, 20.63, 32.61], [0.0, 22.21, 31.48], [1.51, 18.38, 31.42], [0.0, 16.72, 30.37], [0.0, 20.03, 30.38], [1.51, 22.22, 29.74], [1.52, 20.35, 29.05], [1.51, 1.14, 29.0], [1.51, 18.36, 28.51], [0.0, 0.94, 27.66], [0.0, 20.53, 27.73], [3.03, 18.34, 27.03]], "relaxed_positions_A": [[3.03, 1.64, 6.88], [1.51, 2.24, 7.86], [3.03, 3.31, 8.71], [1.51, 0.95, 9.32], [3.03, 0.0, 10.2], [1.51, 3.66, 11.08], [0.0, 1.37, 11.61], [1.51, 2.29, 12.51], [0.0, 3.2, 13.41], [1.51, 0.9, 13.89], [0.0, 0.0, 14.8], [1.51, 3.68, 15.7], [0.0, 1.39, 16.19], [1.51, 2.29, 17.09], [0.0, 3.2, 18.0], [1.51, 0.9, 18.48], [0.0, 0.0, 19.39], [1.51, 3.66, 20.28], [-0.01, 1.34, 20.88], [1.5, 2.37, 21.74], [3.01, 3.02, 22.72], [1.32, 0.59, 25.15], [3.57, 21.81, 25.98], [1.46, 3.61, 24.95], [3.03, 6.22, 6.88], [1.51, 6.82, 7.86], [3.03, 7.89, 8.71], [1.51, 5.54, 9.32], [3.03, 4.59, 10.2], [1.51, 8.25, 11.08], [0.0, 5.96, 11.61], [1.51, 6.88, 12.51], [0.0, 7.78, 13.41], [1.51, 5.49, 13.89], [0.0, 4.59, 14.8], [1.51, 8.27, 15.7], [0.0, 5.97, 16.19], [1.51, 6.88, 17.09], [0.0, 7.78, 18.0], [1.51, 5.49, 18.48], [0.0, 4.59, 19.39], [1.51, 8.13, 20.28], [-0.01, 5.84, 21.02], [1.5, 6.81, 21.92], [-0.01, 7.71, 22.82], [1.49, 5.8, 23.83], [2.99, 4.97, 24.91], [1.51, 9.79, 24.7], [3.03, 10.81, 6.88], [1.51, 11.41, 7.86], [3.03, 12.48, 8.71], [1.51, 10.13, 9.32], [3.03, 9.18, 10.2], [1.51, 12.83, 11.08], [0.0, 10.55, 11.61], [1.51, 11.47, 12.51], [0.0, 12.37, 13.41], [1.51, 10.08, 13.89], [0.0, 9.17, 14.8], [1.51, 12.85, 15.7], [0.0, 10.56, 16.19], [1.51, 11.47, 17.09], [0.0, 12.37, 18.0], [1.51, 10.08, 18.48], [0.0, 9.17, 19.39], [1.51, 13.0, 20.41], [3.02, 10.8, 20.47], [1.51, 11.47, 21.57], [3.02, 11.62, 22.84], [1.51, 9.66, 22.23], [-0.0, 9.58, 23.41], [1.52, 12.92, 25.24], [3.03, 15.4, 6.88], [1.51, 16.0, 7.86], [3.03, 17.07, 8.71], [1.51, 14.71, 9.32], [3.03, 13.76, 10.2], [1.51, 17.42, 11.08], [0.0, 15.13, 11.61], [1.51, 16.05, 12.51], [0.0, 16.96, 13.41], [1.51, 14.66, 13.89], [0.0, 13.76, 14.8], [1.51, 17.44, 15.7], [0.0, 15.15, 16.19], [1.51, 16.05, 17.09], [0.0, 16.96, 18.0], [1.51, 14.66, 18.48], [0.0, 13.76, 19.39], [1.51, 17.47, 20.33], [-0.0, 15.16, 20.9], [1.51, 16.2, 21.81], [3.02, 16.75, 22.84], [1.53, 15.49, 25.28], [3.04, 14.04, 25.91], [1.45, 18.52, 24.93], [3.03, 19.98, 6.88], [1.51, 20.58, 7.86], [3.03, 21.65, 8.71], [1.51, 19.3, 9.32], [3.03, 18.35, 10.2], [1.51, 22.0, 11.08], [0.0, 19.72, 11.61], [1.51, 20.64, 12.51], [0.0, 21.54, 13.41], [1.51, 19.25, 13.89], [0.0, 18.35, 14.8], [1.51, 22.03, 15.7], [0.0, 19.73, 16.19], [1.51, 20.64, 17.09], [0.0, 21.54, 18.0], [1.51, 19.25, 18.48], [0.0, 18.35, 19.39], [1.52, 22.12, 20.3], [0.01, 19.87, 20.55], [1.54, 20.68, 21.53], [3.07, 21.24, 22.64], [1.49, 19.16, 22.68], [-0.05, 19.51, 23.92], [2.04, 21.01, 24.94], [3.02, 14.06, 50.17], [3.04, 8.57, 49.45], [3.04, 11.91, 49.45], [1.51, 14.06, 48.71], [1.52, 12.09, 48.12], [1.52, 16.03, 48.12], [1.52, 10.24, 47.38], [3.04, 15.7, 46.79], [3.04, 12.43, 46.79], [1.52, 14.06, 45.69], [0.01, 10.24, 45.64], [1.52, 8.66, 44.51], [1.52, 11.82, 44.51], [3.04, 14.06, 43.95], [3.03, 12.15, 43.2], [3.04, 15.97, 43.2], [3.04, 10.24, 42.45], [1.52, 15.64, 41.89], [1.52, 12.48, 41.89], [3.04, 14.06, 40.76], [1.52, 10.24, 40.73], [3.04, 8.66, 39.6], [3.04, 11.82, 39.6], [1.52, 14.06, 39.04], [1.52, 12.15, 38.29], [1.52, 15.97, 38.29], [1.52, 10.24, 37.54], [3.04, 15.64, 36.97], [3.04, 12.48, 36.97], [1.52, 14.06, 35.85], [3.04, 10.24, 35.81], [1.52, 8.66, 34.68], [1.52, 11.82, 34.69], [3.04, 14.06, 34.12], [3.03, 12.15, 33.37], [3.04, 15.97, 33.37], [3.04, 10.24, 32.62], [1.52, 15.64, 32.06], [1.52, 12.48, 32.06], [0.01, 14.07, 31.09], [1.52, 10.17, 30.9], [-0.0, 8.6, 29.75], [0.01, 11.85, 29.91], [1.53, 14.1, 29.42], [1.52, 12.26, 28.65], [1.54, 15.92, 28.62], [1.51, 10.35, 27.91], [0.02, 15.43, 27.39], [0.01, 12.62, 27.37], [3.03, 10.54, 26.39], [3.02, 6.42, 50.17], [3.04, 0.93, 49.45], [3.04, 4.26, 49.45], [1.51, 6.42, 48.71], [1.52, 4.45, 48.12], [1.52, 8.39, 48.12], [1.52, 2.6, 47.38], [3.04, 8.06, 46.79], [3.04, 4.78, 46.79], [1.52, 6.42, 45.69], [0.01, 2.6, 45.64], [1.52, 1.02, 44.51], [1.52, 4.18, 44.51], [3.04, 6.42, 43.95], [3.03, 4.51, 43.2], [3.04, 8.33, 43.2], [3.04, 2.6, 42.45], [1.52, 8.0, 41.89], [1.52, 4.84, 41.89], [3.04, 6.42, 40.76], [1.52, 2.6, 40.73], [3.04, 1.02, 39.6], [3.04, 4.18, 39.6], [1.52, 6.42, 39.04], [1.52, 4.51, 38.29], [1.52, 8.33, 38.29], [1.52, 2.6, 37.54], [3.04, 8.0, 36.97], [3.04, 4.84, 36.97], [1.52, 6.42, 35.85], [3.04, 2.6, 35.81], [1.52, 1.02, 34.68], [1.52, 4.18, 34.69], [3.04, 6.42, 34.12], [3.03, 4.51, 33.37], [3.04, 8.33, 33.37], [3.04, 2.6, 32.62], [1.52, 8.0, 32.06], [1.52, 4.84, 32.06], [-0.01, 6.42, 30.78], [1.51, 2.66, 30.89], [-0.03, 1.02, 29.81], [-0.04, 4.2, 29.59], [1.5, 6.4, 29.01], [1.47, 4.5, 28.26], [1.51, 8.34, 28.38], [1.42, 2.5, 27.7], [-0.0, 8.23, 27.06], [-0.04, 4.73, 26.91], [2.92, 2.15, 26.06], [3.02, 21.71, 50.17], [3.04, 16.22, 49.45], [3.04, 19.55, 49.45], [1.51, 21.7, 48.71], [1.52, 19.74, 48.12], [1.52, 0.74, 48.12], [1.52, 17.88, 47.38], [3.04, 0.41, 46.79], [3.04, 20.07, 46.79], [1.52, 21.71, 45.69], [0.01, 17.88, 45.64], [1.52, 16.3, 44.51], [1.52, 19.47, 44.51], [3.04, 21.71, 43.95], [3.03, 19.8, 43.2], [3.04, 0.69, 43.2], [3.04, 17.89, 42.45], [1.52, 0.36, 41.89], [1.52, 20.13, 41.89], [3.04, 21.71, 40.76], [1.52, 17.88, 40.73], [3.04, 16.3, 39.6], [3.04, 19.47, 39.6], [1.52, 21.71, 39.04], [1.52, 19.8, 38.29], [1.52, 0.69, 38.29], [1.52, 17.89, 37.54], [3.04, 0.36, 36.97], [3.04, 20.13, 36.97], [1.52, 21.71, 35.85], [3.04, 17.88, 35.81], [1.52, 16.3, 34.68], [1.52, 19.47, 34.69], [3.04, 21.71, 34.12], [3.03, 19.8, 33.37], [3.04, 0.69, 33.37], [3.04, 17.89, 32.62], [1.52, 0.36, 32.06], [1.52, 20.13, 32.06], [0.02, 21.69, 30.95], [1.54, 17.92, 30.91], [0.02, 16.36, 29.87], [0.08, 19.43, 29.72], [1.54, 21.65, 29.25], [1.59, 19.77, 28.41], [1.47, 0.61, 28.55], [1.54, 17.81, 27.74], [-0.06, 0.19, 27.29], [0.11, 20.12, 27.09], [3.02, 17.29, 26.17]], "largest_force_eV_per_A": 0.027}, "notes_on_the_results": {"warnings": ["Alone, the slab of CaPtO₃ has states deep in its gap, as a face that isn't fully reconstructed does. Its bare levels, the dipole and the work may therefore be far from a real surface's, and so may the line-up where the crystals hardly bond.", "The joined cell has rearranged, moving an atom of Mg in MgF₂ by 2.4 Å, and another search could end elsewhere.", "The crystals have begun to react or mix, and the values include that. These atoms have lost at least half of their shortest bonds to their own crystal, and are bonded to the other: 1 F of MgF₂ (from Mg to Ca)."]}, "run_times": ["structure search with the learned potential PET-MAD and D3 (270 atoms): 781 s on 16 vCPUs (AMD EPYC).", "r²SCAN+rVV10 potentials and edges of a bulk crystal in our DFT code, 2 runs (6 to 10 atoms): 3 to 5 s each on 16 vCPUs (AMD EPYC).", "HSE06 band edges of a bulk crystal in our DFT code, 2 runs (6 to 10 atoms): 5 to 6 s each on 16 vCPUs (AMD EPYC, Intel Xeon).", "r²SCAN+rVV10 relaxation of a slab in our DFT code (270 atoms): 1,441 s on 60 vCPUs (AMD EPYC).", "r²SCAN+rVV10 single point of a slab in our DFT code, 3 runs (270 atoms): 325 to 375 s each on 60 vCPUs (AMD EPYC).", "r²SCAN+rVV10 relaxation of a slab in our DFT code, 8 runs (120 to 270 atoms): 148 to 4,083 s each on 16 vCPUs (AMD EPYC, Intel Xeon).", "r²SCAN+rVV10 single point of a slab in our DFT code, 4 runs (120 to 150 atoms): 80 to 266 s each on 16 vCPUs (AMD EPYC)."]}